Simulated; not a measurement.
{"formula": "Ca6Co(CN2)2N3", "space_group": "P2_12_12", "property": "altermagnetism and spin splitting", "method": {"name": "r²SCAN", "program": "dft", "known_error": "Its classing of a given order agreed with a second analysis for all 137 antiferromagnets in our tests, so it is as sure as the calculated order and structure."}, "notes": ["The remaining notes are on the crystal's structure and ground state.", "r²SCAN can choose the wrong magnetic order, or give one to a crystal that really has none."], "caution": "The crystal's structure or ground state is in some doubt; see the notes after the results.", "structure": {"cell": {"a": 9.373, "b": 13.94, "c": 3.589}, "sites": [["Ca", "4c", 0.0643, 0.3898, 0.4115], ["Ca", "4c", 0.1018, 0.8379, 0.0421], ["Ca", "4c", 0.2389, 0.5513, 0.9114], ["Co", "2a", 0, 0, 0.5593], ["C", "4c", 0.2112, 0.2175, 0.7186], ["N", "2b", 0, 0.5, 0.9116], ["N", "4c", 0.1136, 0.2571, 0.8879], ["N", "4c", 0.1725, 0.9408, 0.562], ["N", "4c", 0.1817, 0.6822, 0.4247]], "relaxed_in": "r²SCAN", "starting_structure": "a guess, made by putting other elements into another crystal's structure, and relaxing or resizing it with learned potentials"}, "values": {"is_altermagnet": false, "largest_spin_moment_within_a_sphere_μB": 1.59, "best_other_order_less_best_altermagnet_meV_per_magnetic_atom": -8.4}, "ground_state": {"method": "r²SCAN", "program": "dft", "energy_above_hull_meV_per_atom": 0, "magnetic_order": "antiferromagnetic"}, "notes_on_the_results": {"notes": ["In the calculated order, spins are opposed in all of the Co–Co pairs at 3.59 Å. The real crystal's pattern can be another.", "It isn't an altermagnet, since a translation takes one spin's atoms to the other's, which makes the two spins' bands the same at every k-point. Of the orders that were searched, the best altermagnet lies 8.4 meV per Co higher. That compares the best order of each sort on the structure and k-points of the search's rougher runs, and so leaves out what each gains by relaxing.", "The remaining notes are on the crystal's structure and ground state.", "Without a U, the gap in r²SCAN of a compound with moments on an open d shell can be several times too narrow."]}}